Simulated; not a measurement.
{"reaction": "Al(CH3CH(CH3)O)(CH3)2 + Si(OH)(CH3)(OSiH3)2 → Al(OSi(CH3)(OSiH3)2)(CH3)2 + CH3CH(CH3)OH", "site": "Si(OH)(CH3)(OSiH3)2 stands for a silanol beside a methyl. The surface is a low-k SiOCH.", "what": "Exchange. It breaks Al–O and H–O, and makes Al–O and H–O.", "abbreviations": {"CH3CH(CH3)O": "isopropoxide"}, "about": "In area-selective deposition, unwanted growth often starts at a few sites or flaws of the surface that should stay bare. This is one first reaction at such a site, of a precursor, a fragment of one, an inhibitor, a co-reactant or a by-product. The second reactant is a small molecule that stands for one site of a surface, and its other groups only cap the bonds that would go on into the solid. It's free in the gas, so it lacks the solid's stiffness, crowding and neighbouring sites, and a cap that bends round and binds can set a value or a trend. Each molecule is taken as a monomer, though some dimerise, as many of Al's do. The entropies and rates are those of two free molecules, so they don't give a chance of sticking to a surface. The reaction was listed by rule, so the same pair may react faster in another way, and its molecules may never have been made. A complex may be held by a cap, and needn't be the lowest. Formulas show which atoms were joined at the start, and no multiple bonds.", "method": {"program": "PySCF 2.15.1, in Gaussian basis sets with density fitting. Elements beyond Kr have scalar-relativistic core potentials, and lighter ones no relativity.", "search": "The learned potential OrbMol-v2 searched each molecule's shapes, conformers and spins. It sought the path from random guesses with the bonds half made, and by drawing the free molecules together, and followed each saddle down on both sides. Isomers of one complex are taken to interconvert freely.", "structures": "The lowest few forms of each molecule and the lowest path's saddles were relaxed in ωB97X-D3(BJ), in def2-TZVP with def2-SVP on C and H. So were that path's intermediates, and the reactants' complex and the deepest one where the potential binds them by over 34 kJ/mol, in one whole spin. That functional also gave the harmonic vibrations (by finite differences), the dipoles, the Mayer bond orders and the Hirshfeld charges, whose free atoms are spherical, spin-restricted Hartree–Fock ones.", "energies": "Single points on those structures in def2-TZVPD, with no counterpoise correction. ωB97M-V is the main method, and each molecule has the spin that is lowest in it. Open shells are unrestricted, and so is a singlet saddle, pair's complex or molecule with a partly filled d shell, where ωB97X-D3(BJ) finds that lower. Those states were tested for stability only in that functional, from which the others start. The d⁰ molecules of Cr, Ru and Os were tested too, unless a doubt says otherwise, but are taken as open shells only where all four functionals prefer that by 8 kJ/mol or more, since exact exchange favours it. Other singlet molecules are restricted and untested. r²SCAN has no exact exchange, and usually puts barriers too low. Spin–orbit coupling is left out, but for the levels of free O, OH and halogen atoms, which are from separate first-order PBE0 runs in our DFT code.", "thermal_terms": "Ideal gases at 1 bar, of rigid rotors with unscaled harmonic vibrations, each in one conformer. The entropy of modes under about 100 cm⁻¹ is damped by Grimme's formula. All the methods share these terms.", "rates": "Transition-state theory from the free reactants over each saddle, with Eckart's tunnelling. That is in series with their meeting, as hard spheres 5 Å across, and with the products' parting, by detailed balance with such a meeting (or for a single product, with its falling apart at kT/h). They're forward rates, in the limit of high pressure, with any complex in a steady state. An error of 10 kJ/mol changes one eightfold at 300 °C. The shared entropies' error can be tenfold too, and isn't in the spread."}, "known_errors": ["Against measurements on small molecules, ωB97M-V missed three of our five marks. Its reaction enthalpies are off by 7 kJ/mol on average (8%) in 27 cases with no transition metal, which passed, and by 20 (24%) in 14 with one, which missed. Its 16 rates of abstraction are off threefold on average, which passed. Its 12 other rates are off twentyfold, and their changes between like cases by 106%, which missed. The worst are its only two of transition metals: Ti(NMe2)4 with NH3 is ten million times too slow, for no known reason, and Fe(CO)4 with H2, which changes spin, 20,000 times too fast. Its 20 activation energies are off by 7 kJ/mol (42%), which missed. In that order CCSD(T), which lacks that Ti case, is off by 6%, 16%, elevenfold, eightfold and 21%. Four more cases have no calculated rate. Nearly all the rates are of silanes and germanes, and none is of Mo, W, Ru, Rh or Ir, nor of an exchange between centres, a silylation, an addition to an oxo or a transfer of O.", "In 47 random cases with a rate, most of them small, a separate search from other random starts gave one over ten times higher in 1 (2%), by 300,000 times, and over ten times lower in 2.", "DFT refines only the potential's lowest saddle for a stage, unless that fails. ", "No site's model was checked against a measurement on a surface. So a small difference between two sites may be chance."], "molecules": {"Al(CH3CH(CH3)O)(CH3)2": {"spin": "singlet", "reacting_bonds": ["Al–O 1.70 Å, order 1.14"], "charges_e": ["Al +0.61"], "dipole_D": 0.99, "symmetry_number": 1}, "Si(OH)(CH3)(OSiH3)2": {"spin": "singlet", "reacting_bonds": ["H–O 0.96 Å, order 0.93"], "dipole_D": 0.54, "symmetry_number": 1}, "Al(OSi(CH3)(OSiH3)2)(CH3)2": {"spin": "singlet", "reacting_bonds": ["Al–O 1.73 Å, order 1.01"], "charges_e": ["Al +0.55"], "dipole_D": 1.23, "symmetry_number": 1}, "CH3CH(CH3)OH": {"spin": "singlet", "reacting_bonds": ["H–O 0.96 Å, order 0.98"], "dipole_D": 1.7, "symmetry_number": 1}}, "reaction_enthalpy_at_298_K_kJ_mol": {"ωB97M-V": -33.4, "PW6B95-D3(BJ)": -39.2, "PBE0-D3(BJ)": -36.9, "r²SCAN-D4": -35.7, "range": "5.8 kJ/mol, 16% of their mean size", "signs": "agree"}, "of_which_zero_point_kJ_mol": 5.4, "reaction_entropy_at_298_K_J_mol_K": -41.7, "ωB97M-V_reaction_free_energy_at_1_bar_kJ_mol": {"100 °C": -18.7, "200 °C": -15.7, "300 °C": -12.8, "400 °C": -10.1}, "paths": [{"whole_spin": "singlet", "tries": 88, "path": "The lowest found. A lower one may exist.", "stages": [{"no_barrier": "On the potential the free reactants can fall together into the products' complex with no barrier. ωB97X-D3(BJ) single points at 20 places on that approach, from +5 to -151 kJ/mol over those molecules in their lowest spins, show none over 4 kJ/mol, though one between two of them wouldn't show, and that functional and basis tend to bind more than ωB97M-V does."}], "lowest_complexes_found": [{"what": "the products' complex", "enthalpy_over_the_free_reactants_at_298_K_kJ_mol": {"ωB97M-V": -149.0, "PW6B95-D3(BJ)": -147.9, "PBE0-D3(BJ)": -150.0, "r²SCAN-D4": -150.7, "range": "2.8 kJ/mol, 2% of their mean size", "signs": "agree"}, "entropy_at_298_K_J_mol_K": -231.6, "parting": ["Al–O 1.95 Å, order 0.50", "H–O 2.56 Å, order 0.00"], "forming": ["Al–O 1.76 Å, order 0.92", "H–O 0.99 Å, order 0.88"], "charge_on_the_first_reactants_atoms_e": 0.12}, {"what": "the reactants' complex", "enthalpy_over_the_free_reactants_at_298_K_kJ_mol": {"ωB97M-V": -99.8, "PW6B95-D3(BJ)": -100.8, "PBE0-D3(BJ)": -100.4, "r²SCAN-D4": -100.0, "range": "1.0 kJ/mol, 1% of their mean size", "signs": "agree"}, "entropy_at_298_K_J_mol_K": -245.9, "parting": ["Al–O 1.76 Å, order 0.89", "H–O 1.00 Å, order 0.82"], "forming": ["Al–O 3.19 Å, order 0.04", "H–O 1.64 Å, order 0.13"], "other_bonds_between_the_two": ["Al–O 1.99 Å, order 0.44"], "charge_on_the_first_reactants_atoms_e": -0.11}]}], "rates": {"no_saddle": "The methods enter only by the reaction's free energy, so their agreement says nothing of the rate's error.", "°C": [100, 200, 300, 400], "log10_rate_constant_cm3_per_molecule_and_s": {"hard spheres": [-9.6, -9.5, -9.5, -9.5]}, "ωB97M-V_log10_chance_per_collision": [0.0, 0.0, 0.0, -0.1], "ωB97M-V_limited_at_300_°C_by": "the reactants' meeting, so this is only a ceiling, and the need to line up can make the real rate far lower"}, "doubts": ["Some of these results are doubtful; see the notes after them."], "notes_on_the_results": {"doubts": ["The pair has a bound form at -149 kJ/mol in ωB97M-V, far under both the free reactants and the products. Unless only a cap holds that, the molecule may stay on the site instead, or react in another way.", "In the product the new group has bent back and binds the metal again (Al–H 2.09 Å, order 0.17), which lowers its enthalpy and entropy. A surface may not allow that, unless it's by a neighbouring group of the site itself."]}, "run_times": ["search over shapes, conformers and spins, with the learned potential OrbMol-v2, 3 runs (12 to 20 atoms): 19 to 109 s each on 4 vCPUs (AMD EPYC).", "ωB97X-D3(BJ) relaxations and vibrations, and single points in four functionals, in PySCF, 2 runs (17 to 20 atoms): 726 to 1,464 s each on 8 vCPUs (AMD EPYC).", "search over shapes, conformers and spins, with the learned potential OrbMol-v2 (25 atoms): 89 s on 16 vCPUs (Intel Xeon).", "ωB97X-D3(BJ) relaxations and vibrations, and single points in four functionals, in PySCF (25 atoms): 3,125 s on 16 vCPUs (Intel Xeon).", "ωB97X-D3(BJ) relaxations and vibrations, and single points in four functionals, in PySCF (12 atoms): 201 s on 4 vCPUs (AMD EPYC).", "search for a reaction's path, with the learned potential OrbMol-v2 (37 atoms): 1,740 s on 16 vCPUs (AMD EPYC).", "ωB97X-D3(BJ) single points along a path, in PySCF (37 atoms): 825 s on 32 vCPUs (AMD EPYC).", "ωB97X-D3(BJ) relaxation of a complex, its vibrations, and single points in four functionals, in PySCF, 2 runs (37 atoms): 3,912 to 4,120 s each on 32 vCPUs (AMD EPYC)."]}